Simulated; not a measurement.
{"formula": "Gd(SeO3)Br", "space_group": "Pnma", "property": "magnetic ground state among collinear orders", "method": {"name": "r²SCAN", "program": "dft", "known_error": "On compounds whose moments are Gd's in our tests, it told rightly whether a magnet has a net moment or is an antiferromagnet in 74 of 88, and gave a net moment to 14 of the 68 antiferromagnets. Its competing phases and elements may have used any of our builds. Put on one zero, their energies agreed within 0.13 meV per atom in nine of ten, but about one magnetic run in fifty ended in another state."}, "notes": ["The moments are spins alone, and a site's is that within a sphere whose radius is about 0.4 of its atom's shortest bond.", "The gap in r²SCAN is typically 20 to 30% too narrow, by our tests."], "caution": "Some of these results are doubtful; see the notes after them.", "structure": {"cell": {"a": 7.551, "b": 7.011, "c": 9.09}, "sites": [["Gd", "4c", 0.1091, 0.25, 0.0286], ["Se", "4c", 0.2205, 0.25, 0.6322], ["Br", "4c", 0.4522, 0.25, 0.1767], ["O", "4c", 0.2554, 0.25, 0.8143], ["O", "8d", 0.1366, 0.5742, 0.0715]], "relaxed_in": "r²SCAN", "starting_structure": "a guess, made by putting other elements into another crystal's structure, and relaxing or resizing it with learned potentials"}, "values": {"magnetic_order": "antiferromagnetic", "kind_of_order_is_decided_in_this_method": false, "net_moment_μB_per_formula_unit": 0.0, "site_moments_μB": {"Gd": [6.85, -6.85]}, "list_of_orders": [{"order": "the ground state's order (spins opposed in none of the Gd–Gd pairs at 3.91 Å, all at 5.52 Å and all at 6.32 Å)", "energy_meV_per_magnetic_atom": -0.2}, {"order": "spins opposed in half of the Gd–Gd pairs at 3.91 Å, all at 5.52 Å and all at 6.32 Å", "energy_meV_per_magnetic_atom": -0.2}, {"order": "spins opposed in half of the Gd–Gd pairs at 3.91 Å, all at 5.52 Å and none at 6.32 Å", "energy_meV_per_magnetic_atom": -0.2}, {"order": "spins opposed in all of the Gd–Gd pairs at 3.91 Å, all at 5.52 Å and all at 6.32 Å", "energy_meV_per_magnetic_atom": -0.1}, {"order": "parallel spins", "energy_meV_per_magnetic_atom": 0}]}, "ground_state": {"method": "r²SCAN", "program": "dft", "energy_above_hull_meV_per_atom": 0}, "notes_on_the_results": {"notes": ["By their coarse meshes of k-points, the list's energies can be several meV off.", "The lowest orders that were compared lie within 1 meV per magnetic atom of each other, so in this method the crystal would order only below about 10 K, if at all, unless other pairs of spins couple more strongly.", "The magnetic order is undecided, since the lowest states are too close to rank with confidence. One of them has a net moment of 3.5 μB per formula unit, and the values are for another. Spins are parallel out to 3.91 Å, and opposed in all of the Gd–Gd pairs at 5.52 Å and in all at 6.12 Å. The spins form alternating (001) layers, 4.5 Å apart. The pairs that Br bridges at over 140° are Gd–Br–Gd at 5.52 Å (141°), all opposed.", "This is the lowest state found from 12 collinear starts. The list's distances and energies, per Gd, are from rougher runs with fewer k-points, on the structure relaxed from parallel spins. With the full k-points, and relaxed only where that promised a gain, this state lies 0.2 meV per Gd below parallel spins. Relaxing this order promised next to no gain, so its structure is the one to which the parallel start relaxed. In the rougher runs, an opposed order at −0.1 meV per Gd has a gap in r²SCAN that is 0.06 eV wider than parallel spins'. The list leaves out further states, from −0.1 up."]}}